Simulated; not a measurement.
{"series": "Adsorption of compounds of C on Si(110), with one H on each top Si atom", "what_changes": "the ligands", "about": "These values are gathered from the members' own records, and the series may have further members that aren't given here. A pair of members is compared in the methods that have both. The methods disagree on it if two put it in opposite orders, each by more than any stated margin, and it's otherwise too close to tell if one is within that margin. Signs are counted likewise. A percentage is null where the mean size is within the margin. Agreement between methods doesn't show that they're right.", "quantities": [{"quantity": "adsorption energy, in eV", "methods_and_checks": ["Plane-wave PAW DFT, with one adsorbate in a periodic slab's cell. A learned potential proposed the poses, r²SCAN+rVV10 relaxed the best, and the other functionals took its lowest structure, which they relaxed again on metals and left as it was elsewhere, so another form may be lower in them. Each value is for the lowest structure found in which the adsorbate stays whole, counted from the clean slab and the free adsorbate, and is negative for binding. A member that reacted in every start, or in effect in its lowest structure, is missing. Reactions weren't searched for and no barrier was calculated, so a member with no remark on a lower product may be only metastable too. Members can also differ in their cell, as each one's coverage shows, and unlike surfaces in their slab's thickness and in how fully they're ended."], "members": [{"member": "CH4", "note": "0.8 per nm²; no bond to the surface; its class is unchecked against measurements", "r²SCAN+rVV10": -0.1, "rev-vdW-DF2": -0.1, "RPBE-D3": -0.11, "HSE06-D3": -0.12, "ωB97M-V": -0.12}, {"member": "CHF3", "note": "0.8 per nm²; no bond to the surface; its class is unchecked against measurements", "r²SCAN+rVV10": -0.16, "rev-vdW-DF2": -0.14, "RPBE-D3": -0.12, "HSE06-D3": -0.14, "ωB97M-V": -0.17}, {"member": "CF4", "note": "0.8 per nm²; no bond to the surface; its class is unchecked against measurements", "r²SCAN+rVV10": -0.15, "rev-vdW-DF2": -0.12, "RPBE-D3": -0.09, "HSE06-D3": -0.11, "ωB97M-V": -0.15}], "agreement": {"margin": 0.05, "all methods": {"on_each_member's_sign": {"agree": 3, "disagree": 0}, "on_each_pair's_order": {"agree": 0, "disagree": 0, "too_close_to_tell": 3}}, "rev-vdW-DF2 against r²SCAN+rVV10": {"on_each_member's_sign": {"agree": 3, "disagree": 0}, "on_each_pair's_order": {"agree": 0, "disagree": 0, "too_close_to_tell": 3}, "mean_difference": 0.0167, "mean_absolute_difference_as_percent_of_the_mean_size": 12.2, "mean_absolute_difference_in_changes_between_members_as_percent_of_their_mean_size": null}, "RPBE-D3 against r²SCAN+rVV10": {"on_each_member's_sign": {"agree": 3, "disagree": 0}, "on_each_pair's_order": {"agree": 0, "disagree": 0, "too_close_to_tell": 3}, "mean_difference": 0.03, "mean_absolute_difference_as_percent_of_the_mean_size": 26.8, "mean_absolute_difference_in_changes_between_members_as_percent_of_their_mean_size": null}, "HSE06-D3 against r²SCAN+rVV10": {"on_each_member's_sign": {"agree": 3, "disagree": 0}, "on_each_pair's_order": {"agree": 0, "disagree": 0, "too_close_to_tell": 3}, "mean_difference": 0.0133, "mean_absolute_difference_as_percent_of_the_mean_size": 19.5, "mean_absolute_difference_in_changes_between_members_as_percent_of_their_mean_size": null}, "ωB97M-V against r²SCAN+rVV10": {"on_each_member's_sign": {"agree": 3, "disagree": 0}, "on_each_pair's_order": {"agree": 0, "disagree": 0, "too_close_to_tell": 3}, "mean_difference": -0.01, "mean_absolute_difference_as_percent_of_the_mean_size": 7.3, "mean_absolute_difference_in_changes_between_members_as_percent_of_their_mean_size": null}}}]}